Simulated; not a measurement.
{"material": "amorphous Si₉₀Ti₁₀ oxynitride with 6% N", "family": "silicate, aluminate and oxynitride glasses", "design": {"Al": 0, "Mg": 0, "Sr": 0, "La": 0, "Y": 0, "Sc": 0, "Ta": 0, "Ti": 10, "nitrogen": 6}, "nominal_atomic_percent": {"Si": 30.59, "Ti": 3.4, "O": 62.05, "N": 3.96}, "method": "One small cell of this glass, which a learned potential quenched from the melt. r²SCAN in the DFT code relaxed the atoms without spin, in a cell whose volume the potential had set, and HSE06 was run on the result. A gap lies between a cell's highest filled and lowest empty levels at Γ, so tail and defect states count. The formation energy is from the elements' crystals and O₂ and N₂ molecules, with no correction. The quench is many orders of magnitude faster than any real melt's, and the glass has no hydrogen or pores, so a deposited film may be denser or lighter. This composition may crystallise, unmix or lose nitrogen when it is really melted.", "check_against_measurements": "None of these values has been checked against measurements.", "atoms_in_the_cell": {"N": 4, "O": 50, "Si": 25, "Ti": 3}, "shows_crystalline_order": false, "formation_energy_ev_per_atom": -2.72, "r2scan_gap_ev": 1.105, "hse06_gap_ev": 2.317, "relaxation": {"converged": true, "steps": 11, "energy_change_ev": -0.211, "largest_force_left_ev_per_angstrom": 0.012}, "structure_from_the_learned_potential": {"cubic_cell_side_angstrom": 10.685, "positions_angstrom": {"N": [[5.671, 3.551, 8.857], [0.479, 4.67, 7.163], [2.376, 0.529, 4.172], [10.497, 7.109, 5.591]], "O": [[7.02, 3.752, 0.614], [6.245, 10.195, 6.244], [1.398, 7.164, 7.585], [6.8, 4.926, 6.622], [7.672, 6.38, 4.82], [8.603, 9.856, 1.808], [8.985, 3.583, 2.428], [2.108, 7.22, 1.106], [7.095, 7.886, 0.308], [6.302, 2.384, 6.519], [0.177, 9.382, 7.48], [1.977, 8.907, 5.603], [8.36, 8.635, 5.98], [8.815, 1.697, 0.446], [5.553, 5.698, 10.621], [9.589, 5.718, 8.627], [2.674, 8.512, 3.145], [6.92, 10.382, 0.046], [6.717, 0.999, 8.604], [4.221, 1.35, 7.901], [3.265, 5.81, 2.985], [4.908, 9.785, 9.117], [8.886, 8.143, 3.503], [8.674, 3.309, 7.399], [7.224, 1.499, 2.126], [2.133, 5.438, 5.241], [7.289, 9.104, 8.354], [3.442, 1.815, 2.195], [4.469, 9.447, 4.603], [10.259, 4.887, 4.417], [4.889, 5.606, 4.989], [0.708, 8.652, 10.019], [4.714, 7.53, 1.651], [3.733, 0.935, 10.481], [10.588, 2.406, 4.216], [7.04, 10.121, 3.852], [3.465, 3.364, 4.28], [0.341, 1.157, 1.721], [6.043, 7.51, 6.511], [2.389, 10.215, 8.621], [4.382, 3.484, 0.549], [0.143, 0.47, 9.52], [7.161, 6.345, 2.107], [10.242, 3.249, 9.488], [5.042, 1.215, 4.305], [1.128, 6.021, 9.827], [10.096, 7.092, 0.965], [9.836, 10.508, 4.084], [8.116, 3.329, 4.863], [1.867, 2.667, 0.162]], "Si": [[9.464, 3.541, 4.002], [3.357, 2.265, 0.66], [6.955, 8.835, 6.795], [3.218, 7.264, 2.254], [7.978, 2.824, 1.446], [0.541, 5.463, 5.605], [0.834, 7.263, 0.159], [0.545, 5.987, 8.321], [6.018, 6.814, 0.979], [3.466, 5.01, 4.392], [2.86, 9.545, 4.392], [6.28, 6.116, 5.694], [7.449, 3.482, 6.344], [5.687, 2.15, 8.033], [6.468, 10.22, 9.195], [7.872, 0.441, 1.048], [9.818, 4.103, 8.177], [8.9, 7.424, 5.039], [8.562, 9.782, 3.477], [0.812, 8.235, 6.491], [0.84, 9.831, 8.911], [3.764, 0.25, 9.011], [5.656, 4.074, 10.386], [5.702, 10.487, 4.744], [3.586, 1.778, 3.797]], "Ti": [[0.555, 0.904, 3.472], [0.2, 1.911, 10.602], [8.429, 7.554, 1.524]]}}, "structure_relaxed_by_dft": {"cubic_cell_side_angstrom": 10.685, "positions_angstrom": {"N": [[5.702, 3.548, 8.878], [0.486, 4.672, 7.145], [2.373, 0.52, 4.114], [10.454, 7.105, 5.605]], "O": [[6.943, 3.743, 0.673], [6.226, 10.194, 6.262], [1.386, 7.174, 7.566], [6.776, 4.941, 6.644], [7.618, 6.388, 4.834], [8.604, 9.883, 1.832], [8.952, 3.552, 2.442], [2.244, 7.23, 1.043], [7.192, 7.89, 0.36], [6.293, 2.39, 6.509], [0.181, 9.399, 7.489], [1.908, 8.91, 5.553], [8.324, 8.631, 5.97], [8.786, 1.709, 0.466], [5.607, 5.742, 10.606], [9.641, 5.7, 8.679], [2.719, 8.473, 3.146], [6.94, 10.379, 0.024], [6.719, 1.017, 8.601], [4.239, 1.362, 7.859], [3.31, 5.775, 2.948], [4.907, 9.815, 9.126], [8.845, 8.133, 3.499], [8.672, 3.349, 7.375], [7.152, 1.478, 2.112], [2.093, 5.467, 5.164], [7.276, 9.092, 8.352], [3.499, 1.849, 2.175], [4.44, 9.439, 4.658], [10.206, 4.888, 4.433], [4.851, 5.613, 5.003], [0.785, 8.617, 9.984], [4.843, 7.502, 1.741], [3.764, 1.026, 10.431], [10.558, 2.416, 4.25], [6.989, 10.084, 3.859], [3.443, 3.355, 4.284], [0.304, 1.147, 1.79], [6.012, 7.513, 6.526], [2.402, 10.25, 8.6], [4.287, 3.6, 0.512], [0.171, 0.432, 9.602], [7.309, 6.259, 2.047], [10.272, 3.209, 9.428], [5.034, 1.217, 4.313], [1.215, 5.993, 9.8], [10.2, 7.076, 0.958], [9.794, 10.487, 4.118], [8.068, 3.346, 4.858], [1.808, 2.615, 0.209]], "Si": [[9.422, 3.538, 4.011], [3.35, 2.309, 0.642], [6.931, 8.834, 6.799], [3.3, 7.246, 2.251], [7.909, 2.805, 1.467], [0.524, 5.456, 5.596], [0.938, 7.231, 0.129], [0.581, 5.973, 8.316], [6.108, 6.796, 0.995], [3.447, 4.999, 4.373], [2.843, 9.547, 4.372], [6.232, 6.115, 5.721], [7.428, 3.5, 6.354], [5.687, 2.173, 8.03], [6.468, 10.237, 9.172], [7.852, 0.437, 1.052], [9.826, 4.114, 8.159], [8.858, 7.407, 5.042], [8.523, 9.775, 3.491], [0.78, 8.244, 6.491], [0.88, 9.828, 8.913], [3.779, 0.297, 8.987], [5.619, 4.103, 10.38], [5.667, 10.484, 4.77], [3.581, 1.769, 3.776]], "Ti": [[0.499, 0.908, 3.506], [0.168, 1.916, 10.616], [8.521, 7.511, 1.526]]}}, "run_times": ["a learned potential's quench at 7 K/ps in LAMMPS, 4 melts to a run, 4 runs (400 atoms): 3,668 to 4,040 s each on 4 vCPUs (AMD EPYC).", "a learned potential's quench of 6 small cells in LAMMPS (82 atoms): 264 s on 4 vCPUs (AMD EPYC).", "r²SCAN relaxation, 6 runs (77 to 82 atoms): 45 to 105 s each on 16 vCPUs (Intel Xeon).", "r²SCAN single point, 6 runs (77 to 82 atoms): 7 to 10 s each on 16 vCPUs (AMD EPYC, Intel Xeon).", "HSE06 single point, 6 runs (77 to 82 atoms): 18 to 35 s each on 16 vCPUs (Intel Xeon)."]}